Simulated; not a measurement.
{"formula": "VTc2O9", "space_group": "Cmc2_1", "property": "magnetic ordering temperature, exchange couplings and magnons", "method": {"name": "r²SCAN linear response, with a classical Monte Carlo", "program": "The DFT code and UppASD 6.0.2"}, "notes": ["The spins are turned slightly, with all the electrons free to relax, and the energy is mapped on E = −Σ J e·e over pairs of unit vectors, so a positive J favours parallel spins.", "The magnons are from linear spin-wave theory without anisotropy.", "The Curie–Weiss temperature is much rougher than an ordering temperature, and can have the wrong sign where couplings compete.", "A coupling's neighbours are the number of such pairs that an atom of its first site has, on average.", "With the same couplings, quantum spins S would have mean-field and Curie–Weiss temperatures (S + 1)/S times as large as these classical ones.", "An element's sites are numbered as they come in the structure.", "The remaining notes are on the crystal's structure and ground state.", "Without a U, the gap in r²SCAN+rVV10 of a compound with moments on an open d shell can be several times too narrow.", "r²SCAN+rVV10 can choose the wrong magnetic order, or give one to a crystal that really has none."], "caution": "Some of these results are doubtful; see the notes after them.", "structure": {"cell": {"a": 5.58, "b": 14.423, "c": 8.75}, "sites": [["V", "4a", 0, 0.1169, 0], ["Tc", "4a", 0, 0.2242, 0.4192], ["Tc", "4a", 0, 0.4745, 0.0934], ["O", "4a", 0, 0.0659, 0.8423], ["O", "4a", 0, 0.1295, 0.5309], ["O", "4a", 0, 0.1926, 0.2317], ["O", "4a", 0, 0.3997, 0.242], ["O", "4a", 0, 0.4161, 0.9265], ["O", "8b", 0.2447, 0.212, 0.9634], ["O", "8b", 0.2517, 0.4536, 0.6052]], "relaxed_in": "r²SCAN+rVV10", "starting_structure": "a guess, made by putting other elements into another crystal's structure, and relaxing or resizing it with learned potentials"}, "values": {"neel_temperature_K": null, "mean_field_temperature_K": 112, "curie_weiss_temperature_K": -108, "model_keeps_the_order": true, "magnon_bandwidth_meV": 70, "fastest_magnon_speed_km_per_s": 58, "slowest_magnon_speed_km_per_s": 0.51, "mean_spins_with_what_they_induce_μB": {"V": 0.84}, "chief_couplings": [{"pair": "V–V", "distance_Å": 5.52, "neighbours": 2, "spins": "parallel", "J_meV": 0.02}, {"pair": "V–V", "distance_Å": 5.58, "neighbours": 2, "spins": "opposed", "J_meV": -14.3}, {"pair": "V–V", "distance_Å": 6.45, "neighbours": 4, "spins": "half opposed", "J_meV": 0.07}, {"pair": "V–V", "distance_Å": 11.16, "neighbours": 2, "spins": "parallel", "J_meV": 0.5}]}, "ground_state": {"method": "r²SCAN+rVV10", "program": "dft", "energy_above_hull_meV_per_atom": 8, "magnetic_order": "antiferromagnetic"}, "notes_on_the_results": {"notes": ["In this calculation it is an insulator. The moment on O1 (0.11 μB) counts as induced, and not as a spin. Induced moments are by Hirshfeld's partitioning.", "All of one atom's couplings add up to: V +29.1 meV. In such a sum each counts as positive where it favours this order. The model fades them out between 7 and 14 Å, and each sum is of the faded ones, though the chief couplings are given whole. In the model, parallel spins lie 28 meV per spin above this order, with the structure held.", "This order isn't quite stable in the model, but cooling it in UppASD finds nothing that is lower by a thousandth of its energy.", "In a classical Monte Carlo (UppASD) it orders at 5.3 K, against 112 K in mean field. Its couplings of over a twentieth of the strongest join the spins only into chains. The Monte Carlo's figure then rests on what little holds the order together, and on the shape of the sample that was simulated, so it isn't given as a value. Whether and where the real crystal orders would also depend on quantum fluctuations and on the anisotropy, which is left out.", "The response is on a k-mesh of 54 points, with a smearing of 0.05 eV."]}, "run_times": {"this_property": ["r²SCAN single point (48 atoms, 24 k-points, spin-polarised, light settings): 37 s on 16 vCPUs (Intel Xeon).", "r²SCAN single point with exchange couplings (48 atoms, 54 k-points, spin-polarised): 22 min on 16 vCPUs (Intel Xeon).", "UppASD, classical Heisenberg Monte Carlo temperature scan with the model's ground state and spin waves (4 spins and 120 couplings per cell, supercells of some thousands of spins): 2.0 min on 2 vCPUs (AMD EPYC).", "Together these used 6.0 vCPU-hours."]}}